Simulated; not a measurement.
{"series": "Ordered monolayers: R–COOH → RCOO* + H*; bare MgO(100); 3.79 molecules per nm²", "what_changes": "the tail", "about": "These values are gathered from the members' own records, and the series may have further members that aren't given here. A pair of members is compared in the methods that have both. The methods disagree on it if two put it in opposite orders, each by more than any stated margin, and it's otherwise too close to tell if one is within that margin. Signs are counted likewise. A percentage is null where the mean size is within the margin. Agreement between methods doesn't show that they're right.", "quantities": [{"quantity": "the energy of the equation, per molecule, in eV", "methods_and_checks": ["Plane-wave PAW DFT in VASP 6.6.1, at 0 K with no vibrations. rev-vdW-DF2 relaxed the structures, and r²SCAN+rVV10, optB88-vdW and BEEF-vdW are single points on those. These calculations missed our marks against measured monolayers, as their changes of work function are off by 69 to 87%, mostly too negative, and their energies are unchecked. A second, harder search of 55 random layers found a packing over 0.1 eV lower for 3 of them, by up to 0.3 eV (16%). It moved their changes of work function, which depend strongly on the packing, by about 0.14 eV (12%) on average, and by up to 1.6 eV."], "members": [{"member": "R = butyl", "rev-vdW-DF2": -1.63, "r²SCAN+rVV10": -1.85, "optB88-vdW": -1.89, "BEEF-vdW": -1.38}, {"member": "R = phenyl", "rev-vdW-DF2": -1.79, "r²SCAN+rVV10": -2.05, "optB88-vdW": -2.03, "BEEF-vdW": -1.6}, {"member": "R = octyl", "rev-vdW-DF2": -1.96, "r²SCAN+rVV10": -2.17, "optB88-vdW": -2.36, "BEEF-vdW": -1.69}, {"member": "R = 1H,1H,2H,2H-perfluorodecyl", "rev-vdW-DF2": -2.0, "r²SCAN+rVV10": -2.5, "optB88-vdW": -2.64, "BEEF-vdW": -1.98}, {"member": "R = dodecyl", "rev-vdW-DF2": -2.3, "r²SCAN+rVV10": -2.51, "optB88-vdW": -2.84, "BEEF-vdW": -1.99}], "agreement": {"margin": 0.1, "all methods": {"on_each_member's_sign": {"agree": 5, "disagree": 0}, "on_each_pair's_order": {"agree": 7, "disagree": 0, "too_close_to_tell": 3}}, "r²SCAN+rVV10 against rev-vdW-DF2": {"on_each_member's_sign": {"agree": 5, "disagree": 0}, "on_each_pair's_order": {"agree": 8, "disagree": 0, "too_close_to_tell": 2}, "mean_difference": -0.28, "mean_absolute_difference_as_percent_of_the_mean_size": 14.5, "mean_absolute_difference_in_changes_between_members_as_percent_of_their_mean_size": 40.6}, "optB88-vdW against rev-vdW-DF2": {"on_each_member's_sign": {"agree": 5, "disagree": 0}, "on_each_pair's_order": {"agree": 9, "disagree": 0, "too_close_to_tell": 1}, "mean_difference": -0.416, "mean_absolute_difference_as_percent_of_the_mean_size": 21.5, "mean_absolute_difference_in_changes_between_members_as_percent_of_their_mean_size": 69.7}, "BEEF-vdW against rev-vdW-DF2": {"on_each_member's_sign": {"agree": 5, "disagree": 0}, "on_each_pair's_order": {"agree": 7, "disagree": 0, "too_close_to_tell": 3}, "mean_difference": 0.208, "mean_absolute_difference_as_percent_of_the_mean_size": 10.7, "mean_absolute_difference_in_changes_between_members_as_percent_of_their_mean_size": 42.6}}}, {"quantity": "the change of work function, in eV", "methods_and_checks": ["Plane-wave PAW DFT in VASP 6.6.1, at 0 K with no vibrations. rev-vdW-DF2 relaxed the structures, and r²SCAN+rVV10, optB88-vdW and BEEF-vdW are single points on those. These calculations missed our marks against measured monolayers, as their changes of work function are off by 69 to 87%, mostly too negative, and their energies are unchecked. A second, harder search of 55 random layers found a packing over 0.1 eV lower for 3 of them, by up to 0.3 eV (16%). It moved their changes of work function, which depend strongly on the packing, by about 0.14 eV (12%) on average, and by up to 1.6 eV."], "members": [{"member": "R = butyl", "rev-vdW-DF2": 0.88, "r²SCAN+rVV10": 0.98, "optB88-vdW": 0.9, "BEEF-vdW": 1.0}, {"member": "R = phenyl", "rev-vdW-DF2": 0.31, "r²SCAN+rVV10": 0.39, "optB88-vdW": 0.31, "BEEF-vdW": 0.42}, {"member": "R = octyl", "rev-vdW-DF2": 0.87, "r²SCAN+rVV10": 0.97, "optB88-vdW": 0.89, "BEEF-vdW": 0.98}, {"member": "R = 1H,1H,2H,2H-perfluorodecyl", "rev-vdW-DF2": 2.83, "r²SCAN+rVV10": 2.93, "optB88-vdW": 2.85, "BEEF-vdW": 2.97}, {"member": "R = dodecyl", "rev-vdW-DF2": 0.84, "r²SCAN+rVV10": 0.94, "optB88-vdW": 0.86, "BEEF-vdW": 0.95}], "agreement": {"margin": 0.3, "all methods": {"on_each_member's_sign": {"agree": 5, "disagree": 0}, "on_each_pair's_order": {"agree": 7, "disagree": 0, "too_close_to_tell": 3}}, "r²SCAN+rVV10 against rev-vdW-DF2": {"on_each_member's_sign": {"agree": 5, "disagree": 0}, "on_each_pair's_order": {"agree": 7, "disagree": 0, "too_close_to_tell": 3}, "mean_difference": 0.096, "mean_absolute_difference_as_percent_of_the_mean_size": 8.4, "mean_absolute_difference_in_changes_between_members_as_percent_of_their_mean_size": 0.8}, "optB88-vdW against rev-vdW-DF2": {"on_each_member's_sign": {"agree": 5, "disagree": 0}, "on_each_pair's_order": {"agree": 7, "disagree": 0, "too_close_to_tell": 3}, "mean_difference": 0.016, "mean_absolute_difference_as_percent_of_the_mean_size": 1.4, "mean_absolute_difference_in_changes_between_members_as_percent_of_their_mean_size": 0.8}, "BEEF-vdW against rev-vdW-DF2": {"on_each_member's_sign": {"agree": 5, "disagree": 0}, "on_each_pair's_order": {"agree": 7, "disagree": 0, "too_close_to_tell": 3}, "mean_difference": 0.118, "mean_absolute_difference_as_percent_of_the_mean_size": 10.3, "mean_absolute_difference_in_changes_between_members_as_percent_of_their_mean_size": 1.4}}}]}